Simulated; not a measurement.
{"subject": "Segregation of Pt to the Σ13 (431)[-111] symmetric tilt boundary of Mo (bcc)", "series": ["Guests at the Σ13 (431)[-111] symmetric tilt boundary of Mo (bcc), in which the guest changes", "Pt at the grain boundaries of Mo (bcc), in which the boundary changes", "Pt at the Σ13 (431)[-111] symmetric tilt boundary of bcc metals, in which the host changes"], "method": "Plane-wave PAW r²SCAN, at a cutoff of 570 eV, with no spin–orbit coupling, zero-point energy or entropy. The periodic cell has 160 sites and one guest for every 1.01 nm² of the boundary, 10.3 Å from its images. Its size is fixed, and its second boundary, whose atoms are held, is 12.6 Å away. The learned potential PET-MAD proposed forms at the boundary from 21 starts. r²SCAN relaxed 6 of those forms, mostly the likeliest to be lowest. The perfect crystal, in a cell of 128 sites, was searched likewise. The starts had the guest both on sites and in holes, and an atom that it replaces goes to the perfect crystal. A guest beside a vacancy wasn't tried, and a large one may lie lower there. Relaxations ran to 0.015 eV/Å, looser than the program's default, on 4 k-points with a Gaussian smearing of 0.25 eV. Each energy is a single point on 24 k-points, at a smearing of 0.15 eV, with a search for lower electronic states, extrapolated to no smearing. In those the program solves a few k-points and interpolates to the rest, which isn't its default, and the search's trials take a coarser mesh. The other cells' meshes are about as dense. The other methods are such single points on r²SCAN's lowest structures, scaled to their own volume of Mo: PBEsol (330 eV, lengths × 0.9932) and RPBE (330 eV, lengths × 1.008). Neighbours are an element's atoms up to 1.25 times as far as its nearest. A segregation energy is a form's energy less that of the guest's lowest form in the perfect crystal, so a negative one means that the boundary binds it. Whether the guest would dissolve or precipitate isn't tested.", "known_errors": "In our tests on 14 cases in metals, twice the area moved the lowest segregation energy by 0.04 eV on average (6% of the mean size, and at most 0.20 eV), and the change in the work of separation by 0.05 eV on average (5% of the mean size, and at most 0.39 eV). Harder searches on other potentials found a form over 0.05 eV lower, in the bulk or at the boundary, in none of 40 random cases, and on the faces in 1 of 40.", "lab_check": "This sort missed its lab check, of segregation energies in metals. Differences between guests' enthalpies in one metal were off by 0.43 eV, or 139% of their measured size. The median of three of our higher-energy boundaries stood for a polycrystal. Ours is the lowest site's energy at 0 K, while a measurement is made hot, and averages over many sites.", "clean_boundary": {"method": "r²SCAN", "crystal": "bcc", "sigma": 13, "disorientation_deg": 27.8, "energy_J_m2": 1.931, "excess_volume_A": 0.25, "work_of_separation_J_m2": 4.53, "roomiest_hole_radius_A": 2.06, "roomiest_hole_radius_in_the_bulk_A": 1.76, "repeat_in_coincidence_cells": 1, "found_by": "A search of 2,399 trials on interatomic potentials, ranked by the learned PET-MAD, varied the grains' slide, the boundary's number of atoms and its repeat, at the crystal's composition. r²SCAN relaxed the lowest candidates, and this is the lowest of those that ended soundly, or the simplest that ties with it."}, "in_the_perfect_crystal": [{"form": "in place of Mo", "r²SCAN": {"site_without_the_guest": {"neighbours": "14 Mo at a mean 2.91 Å", "Voronoi_volume_A3": 15.6}, "guest_to_neighbours_A": {"Mo": [2.78, 2.78, 2.78, 2.78, 2.78, 2.78, 2.78, 2.79, 3.1, 3.1, 3.1, 3.1, 3.1, 3.1]}, "guest_Voronoi_volume_A3": 16.1, "largest_move_of_the_host_A": 0.06, "guest_Bader_charge_e": -1.36}}], "at_the_boundary": [{"form": "in place of Mo, 0.6 Å from the plane (the tightest site)", "such_places_per_nm2": 7.9, "r²SCAN": {"site_without_the_guest": {"neighbours": "10 Mo at a mean 2.78 Å", "Voronoi_volume_A3": 15.5}, "guest_to_neighbours_A": {"Mo": [2.53, 2.59, 2.71, 2.73, 2.77, 2.81, 2.88, 2.93, 2.94, 3.07, 3.12]}, "guest_Voronoi_volume_A3": 15.9, "largest_move_of_the_host_A": 0.15, "guest_Bader_charge_e": -1.48, "segregation_energy_eV": -1.05}}, {"form": "in place of Mo, 1.7 Å from the plane", "such_places_per_nm2": 7.9, "r²SCAN": {"site_without_the_guest": {"neighbours": "9 Mo at a mean 2.78 Å", "Voronoi_volume_A3": 16.4}, "guest_to_neighbours_A": {"Mo": [2.55, 2.66, 2.71, 2.72, 2.76, 2.87, 2.88, 2.89, 2.92, 3.07]}, "guest_Voronoi_volume_A3": 16.6, "largest_move_of_the_host_A": 0.25, "guest_Bader_charge_e": -1.34, "segregation_energy_eV": -0.67}}, {"form": "in place of Mo, 2.3 Å from the plane", "such_places_per_nm2": 7.9, "r²SCAN": {"site_without_the_guest": {"neighbours": "11 Mo at a mean 2.84 Å", "Voronoi_volume_A3": 16.2}, "guest_to_neighbours_A": {"Mo": [2.63, 2.69, 2.72, 2.73, 2.79, 2.85, 2.85, 2.88, 2.94, 3.09, 3.18, 3.18]}, "guest_Voronoi_volume_A3": 16.5, "largest_move_of_the_host_A": 0.13, "guest_Bader_charge_e": -1.32, "segregation_energy_eV": -0.64}}, {"form": "in place of Mo, 0.9 Å from the plane (the roomiest site)", "such_places_per_nm2": 7.9, "r²SCAN": {"site_without_the_guest": {"neighbours": "12 Mo at a mean 2.95 Å", "Voronoi_volume_A3": 17.7}, "guest_to_neighbours_A": {"Mo": [2.72, 2.78, 2.8, 2.82, 2.84, 2.89, 2.94, 2.95, 3.14, 3.15, 3.24, 3.26]}, "guest_Voronoi_volume_A3": 18.1, "largest_move_of_the_host_A": 0.11, "guest_Bader_charge_e": -1.17, "segregation_energy_eV": -0.53}}, {"form": "in place of Mo, 2.9 Å from the plane", "such_places_per_nm2": 7.9, "r²SCAN": {"site_without_the_guest": {"neighbours": "14 Mo at a mean 2.90 Å", "Voronoi_volume_A3": 15.5}, "guest_to_neighbours_A": {"Mo": [2.68, 2.73, 2.74, 2.75, 2.82, 2.84, 2.85, 2.86, 2.9, 3.0, 3.09, 3.11, 3.14, 3.26]}, "guest_Voronoi_volume_A3": 16.0, "largest_move_of_the_host_A": 0.15, "guest_Bader_charge_e": -1.33, "segregation_energy_eV": -0.27}}, {"form": "in place of Mo, 3.5 Å from the plane", "such_places_per_nm2": 7.9, "r²SCAN": {"site_without_the_guest": {"neighbours": "14 Mo at a mean 2.92 Å", "Voronoi_volume_A3": 15.9}, "guest_to_neighbours_A": {"Mo": [2.68, 2.71, 2.74, 2.81, 2.84, 2.85, 2.89, 2.93, 2.99, 3.01, 3.01, 3.23, 3.31, 3.34]}, "guest_Voronoi_volume_A3": 16.5, "largest_move_of_the_host_A": 0.31, "guest_Bader_charge_e": -1.31, "segregation_energy_eV": -0.26}}], "lowest_form": {"segregation_energy_eV": {"r²SCAN": -1.05, "PBEsol": -0.96, "RPBE": -0.94}, "agreement": "The methods agree on the sign. In r²SCAN, PBEsol and RPBE the boundary binds the guest. They span 0.11 eV, or 10% of the largest."}, "cohesion": {"method": "The cell is parted at the weakest cut that was found for the clean boundary (others may be as weak) by 13 Å of vacuum, with a dipole correction, and relaxed. The change in the work of separation is the guest's energy on the faces less that in its lowest form at the boundary (Rice and Wang's measure), so a positive one strengthens it and a negative one embrittles it. This is ideal brittle parting, with no plasticity, and it matters only as far as the guest gathers there. r²SCAN relaxed 3 of the potential's forms on the faces.", "lab_check": "This sort passed its lab check, of the sign of a guest's effect on cohesion in metals. Most of those measurements are loose, and the size of the change is unchecked.", "with_the_guest_in_its_lowest_form_on_or_just_under_either_face": {"form": "in place of Mo, in the outermost plane of a face", "r²SCAN": {"site_without_the_guest": {"neighbours": "8 Mo at a mean 2.80 Å"}, "guest_to_neighbours_A": {"Mo": [2.6, 2.69, 2.74, 2.78, 2.8, 2.95, 3.02, 3.03]}, "largest_move_of_the_host_A": 0.11, "guest_Bader_charge_e": -1.19, "change_in_work_function_eV": 0.08, "segregation_energy_eV": -1.6}, "change_in_work_of_separation_eV_per_guest": {"r²SCAN": -0.55, "PBEsol": -0.53, "RPBE": -0.62}, "at_this_coverage": {"r²SCAN": {"J_m2": -0.09, "percent_of_the_clean_work": -1.9}}, "agreement": "The methods agree on the sign. In r²SCAN, PBEsol and RPBE it lowers the work of separation of the boundary. They span 0.09 eV, or 15% of the largest."}, "with_the_guest_left_where_that_cut_finds_it": "the same form"}, "structure": {"about": "The lowest form at the boundary, relaxed in r²SCAN, in Å, from the guest outwards. The boundary is normal to z.", "cell": [[10.915, 0.0, 0.0], [-4.548, 9.276, 0.0], [0.0, 0.0, 25.211]], "atoms": "Pt 0.00 0.00 0.00; Mo -0.71 -0.54 2.37; Mo 0.80 1.75 -1.74; Mo -1.07 -0.85 -2.34; Mo 0.75 -2.61 -0.28; Mo 2.77 0.02 0.01; Mo -2.81 0.01 -0.01; Mo 1.29 2.17 1.39; Mo 1.65 -0.83 -2.28; Mo -1.49 2.07 1.48; Mo -1.93 1.68 -1.69; Mo 2.01 -0.52 2.32; Mo -1.96 -2.52 -0.29; Mo -3.40 -0.52 2.33; Mo 0.33 -2.93 2.95; Mo 3.49 1.71 -1.70; Mo -0.24 4.11 -1.11; Mo -0.15 0.97 -4.15; Mo 0.28 1.32 4.05; Mo 3.47 -2.54 -0.29; Mo -0.18 -3.30 -2.84; Mo -3.77 -0.85 -2.34; Mo 3.97 2.13 1.51; Mo -0.44 -4.62 1.22; Mo -2.39 -2.94 2.95; Mo -2.44 1.33 4.07; Mo 2.50 4.14 -1.11; Mo -4.23 2.10 1.52; Mo 2.58 0.97 -4.16; Mo 2.55 -3.30 -2.83; Mo 0.77 -1.53 -4.75; Mo 4.42 -0.84 -2.33; Mo 1.22 -1.17 4.77; Mo -1.07 3.47 -3.55; Mo -2.88 0.97 -4.16; Mo 3.05 -2.93 2.93; Mo -1.52 -1.18 4.80; Mo -2.97 4.09 -1.11; Mo -0.56 3.77 3.53; Mo 3.00 1.34 4.05; Mo -2.90 -3.30 -2.85; Mo 1.67 3.49 -3.56; Mo -4.68 1.70 -1.72; Mo -2.27 4.63 1.22; Mo 4.75 -0.52 2.33; Mo -1.96 -1.54 -4.78; Mo 5.44 0.00 0.00; Mo 2.16 3.79 3.55; Mo -3.17 -4.60 1.22; Mo 3.48 -1.53 -4.75; Mo -3.29 3.79 3.54; Mo -3.78 3.47 -3.54; Mo 3.94 -1.16 4.76; Mo -4.24 -1.17 4.77; Mo -0.59 -3.68 5.39; Mo -0.61 0.62 6.58; Mo 0.77 2.75 -6.02; Mo 6.20 -2.54 -0.31; Mo -1.08 0.26 -6.62; Mo -5.17 1.34 4.07; Mo -1.07 -4.02 -5.36; Mo 1.65 0.26 -6.61; Mo 5.28 -3.30 -2.85; Mo 1.23 3.10 5.98; Mo 2.14 -3.67 5.38; Mo -4.69 -1.53 -4.77; Mo 1.65 -4.02 -5.36; Mo -1.49 3.10 5.98; Mo -1.96 2.74 -6.02; Mo 5.01 -4.62 1.22; Mo 2.11 0.61 6.57; Mo -5.61 0.97 -4.16; Mo -5.71 4.12 -1.11; Mo 5.79 -2.93 2.94; Mo -3.33 -3.67 5.39; Mo -3.35 0.62 6.58; Mo 3.50 2.74 -6.02; Mo 0.32 -1.90 7.25; Mo -0.16 -2.25 -7.22; Mo -3.81 0.26 -6.62; Mo -2.41 -1.90 7.25; Mo 4.37 0.26 -6.62; Mo -4.22 3.10 5.99; Mo -6.03 3.80 3.56; Mo 2.57 -2.24 -7.22; Mo 4.38 -4.02 -5.36; Mo 3.05 -1.90 7.25; Mo -2.89 -2.24 -7.22; Mo -4.69 2.74 -6.02; Mo 4.86 -3.67 5.38; Mo 4.84 0.61 6.57; Mo -6.52 3.47 -3.55; Mo -0.13 2.02 -8.54; Mo 0.30 2.39 8.44; Mo 1.20 -4.39 7.84; Mo 0.73 -0.44 -9.05; Mo -2.43 2.39 8.44; Mo -1.06 4.53 -7.83; Mo -1.53 -4.39 7.84; Mo 1.22 -0.11 9.06; Mo 2.60 2.02 -8.54; Mo -1.51 -0.11 9.06; Mo 1.66 4.53 -7.84; Mo 5.29 -2.24 -7.22; Mo -2.86 2.02 -8.54; Mo 3.03 2.39 8.44; Mo -2.00 -0.44 -9.05; Mo 5.77 -1.90 7.25; Mo -6.95 3.10 5.98; Mo 3.45 -0.43 -9.05; Mo 7.11 -4.02 -5.36; Mo 3.93 -4.38 7.84; Mo -3.79 4.52 -7.83; Mo 3.95 -0.11 9.06; Mo -4.24 -0.11 9.06; Mo -0.58 -2.62 9.76; Mo -1.08 -2.99 -9.66; Mo -5.16 2.39 8.44; Mo -4.73 -0.44 -9.05; Mo 1.65 -2.99 -9.66; Mo 2.15 -2.62 9.76; Mo -5.59 2.02 -8.54; Mo -3.31 -2.62 9.76; Mo -3.81 -2.99 -9.66; Mo 4.37 -2.99 -9.66; Mo 0.86 3.88 -10.28; Mo -0.62 1.65 10.89; Mo -1.87 3.88 -10.28; Mo -6.52 4.52 -7.84; Mo 1.18 4.20 10.27; Mo 6.66 -4.39 7.84; Mo -1.54 4.20 10.27; Mo 2.10 1.65 10.89; Mo -1.06 1.25 -11.10; Mo 4.88 -2.62 9.76; Mo 1.67 1.25 -11.10; Mo -0.29 -1.29 -11.38; Mo -3.35 1.65 10.89; Mo 0.40 -0.75 11.50; Mo 2.44 -1.29 -11.38; Mo -2.33 -0.75 11.50; Mo -3.78 1.25 -11.10; Mo -3.02 -1.29 -11.38; Mo -4.27 4.20 10.27; Mo -4.60 3.88 -10.28; Mo 3.13 -0.75 11.50; Mo 4.40 1.25 -11.10; Mo 5.17 -1.29 -11.38; Mo -6.08 1.65 10.89; Mo -5.06 -0.75 11.50; Mo 1.22 -3.39 12.32; Mo -1.51 -3.39 12.32; Mo 0.17 3.35 12.60; Mo -7.00 4.20 10.27; Mo -7.33 3.88 -10.28; Mo -2.56 3.35 12.60; Mo 2.89 3.35 12.60; Mo 3.95 -3.39 12.32; Mo -5.29 3.35 12.60; Mo 6.68 -3.39 12.32"}, "run_times": ["relaxations with the learned potential PET-MAD, which propose the guest's sites, 3 runs (128 to 160 atoms): 94 to 123 s each on 16 vCPUs (AMD EPYC).", "r²SCAN relaxation, 4 runs (128 to 129 atoms): 215 to 1,170 s each on 8 vCPUs (AMD EPYC, Intel Xeon).", "r²SCAN single point, with a search for lower electronic states, in the DFT code, 3 runs (128 to 160 atoms): 343 to 1,454 s each on 16 vCPUs (AMD EPYC).", "PBEsol stresses of the perfect crystal, for its lattice, in the DFT code (1 atoms): 5 s on 16 vCPUs (AMD EPYC).", "PBEsol single point, with a search for lower electronic states, in the DFT code, 4 runs (128 to 160 atoms): 23 to 49 s each on one H100.", "RPBE stresses of the perfect crystal, for its lattice, in the DFT code (1 atoms): 4 s on 16 vCPUs (AMD EPYC).", "RPBE single point, with a search for lower electronic states, in the DFT code, 4 runs (128 to 160 atoms): 15 to 34 s each on one H100.", "r²SCAN relaxation, 10 runs (160 atoms): 308 to 1,125 s each on 16 vCPUs (AMD EPYC, AMD EPYC 9755, Intel Xeon, Intel Xeon 6975P-C).", "r²SCAN relaxation, 2 runs (160 atoms): 18 to 26 s each on one H100.", "r²SCAN single point, with a search for lower electronic states, in the DFT code, 7 runs (160 atoms): 57 to 118 s each on one H100.", "PBEsol single point, with a search for lower electronic states, in the DFT code, 2 runs (160 atoms): 430 to 451 s each on 16 vCPUs (AMD EPYC).", "RPBE single point, with a search for lower electronic states, in the DFT code, 2 runs (160 atoms): 404 to 459 s each on 16 vCPUs (AMD EPYC).", "r²SCAN relaxation (160 atoms): 21 s on one H200.", "r²SCAN single point, with a search for lower electronic states, in the DFT code (160 atoms): 82 s on one H200."]}